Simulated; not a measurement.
{"property": "binding of a point defect to a dislocation", "host": "Pt", "host_structure": "fcc", "dislocation": "1/2⟨110⟩ 60° dislocation", "burgers_vector": "1/2⟨110⟩, 2.77 Å long", "line": "⟨110⟩", "glide_plane": "{111}", "defect": "interstitial S", "series": ["Interstitials at the 1/2⟨110⟩ 60° dislocation in Pt, by defect", "Interstitial S at the dislocations of Pt, by dislocation", "Interstitial S at the 1/2⟨110⟩ 60° dislocation in fcc elements, by host"], "definition": "The defect's energy in the perfect crystal less that at its best place found at the core, each over the same cell without it, so that a positive value means attraction. The defect is defined by the atoms added and removed, and may take any shape.", "cell": "A periodic cell of 630 atoms, 8.3 Å long along the line, has two straight dislocations of opposite sign. Each lies 22 Å from the nearest other, and the cell was strained to cancel its mean normal stresses across the line, which leaves shear stresses of up to 0.9 GPa. Like dislocations repeat every 42 Å on a glide plane, which makes a split or spread core narrower than a lone one. One dislocation takes the defect.", "method": "Plane-wave PAW DFT in our DFT code, at 0 K, with no vibrations or spin–orbit coupling. Every run has a cutoff of 330 eV (the middle of its fade, and below the program's default for many elements), with our DFT code's larger frozen core for Pt, and Gaussian smearing of 0.25 eV. PBEsol relaxed the structures, at its own lattice. The values in r²SCAN and RPBE are single points on those, scaled to each one's own volume. Each supercell's energy follows our DFT code's search for lower electronic states, magnetic ones included. The reference is a perfect supercell of 243 atoms with the same length along the line. Forces are under 0.02 eV/Å, with the atoms over 11 Å across the line from the defect held, on a 1×1×2 k-mesh that is shifted by a quarter step. Half-shifted meshes of 2×2×8 and 3×3×8 in the two cells, run from the same moments with no new search, change PBEsol's binding by -0.08 eV, which is added to each method's value. They also decide between places within 0.08 eV.", "search": "At the core the learned potential PET-MAD made 72 relaxations, from unlike hollows and other places and from random leaps. DFT relaxed 4 structures: the lowest of those. The perfect crystal was searched likewise, with 1 in DFT.", "known_errors": "This kind of calculation narrowly missed its check against measurements. r²SCAN gave 9 of 13 bindings within a factor of 1.5 (median error 18%), while H in Al, N in Fe, O in Ta and Ag in Al were 36 to 70% too weak. Differences between like cases had 13 of 16 signs right, but a median error of 53%, where 50% was allowed. That covers only the hosts Al, Fe, Ni, Cu, Ag, Ta and W. In a test with embedded-atom potentials, this cell bound a vacancy 15% more strongly in Al and 26% more strongly in Cu than a cell over twice as wide. In 5 DFT repeats, a line at least half as long again changed the binding by 0.015 eV (3%) on average. In 11 random cases, a search twice as wide and from another seed changed none by over 0.03 eV (3%). On nine bindings in Al, Cu, Mo and W, eight of them in smaller cells, r²SCAN in VASP differed by 0.012 eV (2%) on average, and by at most 0.035 eV (9%). On 27 in Al, Nb and Ta it differed by 0.029 eV (4%) on average, and most for Fe, whose moments differed too: by 0.12 eV (14%) in Ta, and by 0.23 eV in Nb, where our DFT code found no binding. In 58 tests of r²SCAN, PBEsol and RPBE on small cells, these settings gave forces within 0.5% of those at 600 eV with the default cores.", "binding_energy_eV": {"PBEsol": 3.32, "r²SCAN": 3.44, "RPBE": 3.0}, "agreement": "All find attraction. They span 0.44 eV, or 14% of their mean size.", "by_place": {"about": "PBEsol's binding at each unlike place that it relaxed, on the relaxations' mesh, plus the finer meshes' change of the best place's binding. So the other rows can be 0.1 eV off.", "columns": ["x from the core's middle (Å)", "y", "the clean site's volume (% over the crystal's)", "nearest atoms", "binding (eV)"], "rows": [[0.1, 1.9, 5.4, "5 Pt at 2.24–2.32 Å", 3.32], [2.2, 1.9, 4.7, "6 Pt at 2.24–2.49 Å", 2.77], [-0.7, 2.6, 5.3, "6 Pt at 2.21–2.52 Å", 2.62], [-0.7, 1.4, 3.1, "5 Pt at 2.17–2.38 Å", 2.39]]}, "structures_in_PBEsol": {"about": "Of the main states. Atoms are given in Å from the guest, with z along the line, and at the core y normal to {111}. The crystal's nearest neighbours are 2.77 Å apart. An interstitial's clean site is the six nearest atoms of the clean cell. A Löwdin charge depends on its basis, and suits only a comparison of the two places.", "clean_core": {"atoms_unlike_the_crystal's_by_common_neighbour_analysis_in_2.77_ang_of_line": {"hcp": 4, "other": 3}}, "at_the_core": {"ang_from_the_core's_middle": 1.9, "side": "away from the extra half-plane (stretched)", "clean_site's_Voronoi_volume_percent_over_the_crystal's": 5.4, "nearest_atoms": "5 Pt at 2.24–2.32 Å", "host_atoms_that_moved_over_0.3_bonds": 1, "Lowdin_charge_e": 0.13, "moment_added_to_the_cell_muB": 0.0, "atoms": ["S 0.00 0.00 0.00", "Pt 1.13 0.19 -1.93", "Pt -2.26 -0.01 -0.10", "Pt 1.35 0.03 1.82", "Pt -0.06 2.28 0.02", "Pt 0.23 -2.29 -0.31", "Pt -2.05 -2.34 1.18", "Pt 0.23 -2.32 2.46", "Pt -2.04 -2.32 -1.61", "Pt 2.52 -2.25 0.95", "Pt -2.39 0.00 2.64", "Pt -0.12 2.27 2.76", "Pt -0.36 2.21 -2.79", "Pt 2.59 2.25 -1.00", "Pt -2.36 0.01 -2.86", "Pt 3.71 0.13 0.53", "Pt -2.66 2.30 1.33", "Pt 2.52 -2.22 -1.81", "Pt 0.25 -2.31 -3.05", "Pt -2.77 2.28 -1.43", "Pt 2.62 2.32 1.78", "Pt -0.12 -0.03 4.01"]}, "in_the_perfect_crystal": {"nearest_atoms": "6 Pt at 2.18–2.19 Å", "host_atoms_that_moved_over_0.3_bonds": 0, "Lowdin_charge_e": 0.36, "moment_added_to_the_cell_muB": 0.0, "atoms": ["S 0.00 0.00 0.00", "Pt -0.91 -1.28 -1.51", "Pt 0.91 1.28 1.51", "Pt 0.90 1.29 -1.51", "Pt -0.90 -1.29 1.51", "Pt -1.79 1.27 -0.01", "Pt 1.79 -1.27 0.01", "Pt 1.62 -1.15 -2.77", "Pt -1.62 1.15 2.77", "Pt -1.63 1.15 -2.79", "Pt 1.63 -1.15 2.79", "Pt -3.25 -1.15 0.00", "Pt 3.25 1.15 0.00", "Pt 0.00 3.45 0.00", "Pt 0.00 -3.46 0.00"]}}, "run_times": ["PBEsol relaxation of the host alone in the dipole's cell, with a search for lower electronic states, in our DFT code (630 atoms): 167 s on one H200.", "a search of a defect's sites and shapes, with the learned potential PET-MAD, 2 runs (243 to 630 atoms): 301 to 442 s each on 16 vCPUs (AMD EPYC).", "PBEsol relaxation of the defect in the dipole's cell, with a search for lower electronic states, in our DFT code, 4 runs (631 atoms): 159 to 185 s each on one H100.", "PBEsol relaxation of the host after the guest has left, in the dipole's cell, with a search for lower electronic states, in our DFT code (630 atoms): 176 s on one H100.", "PBEsol single point of the host alone in the dipole's cell, on a finer mesh, in our DFT code (630 atoms): 90 s on one H200.", "PBEsol single point of the defect in the dipole's cell, on a finer mesh, in our DFT code (631 atoms): 166 s on one H100.", "r²SCAN single point of the defect in the dipole's cell, with a search for lower electronic states, in our DFT code (631 atoms): 264 s on one H100.", "r²SCAN single point of the host alone in the dipole's cell, with a search for lower electronic states, in our DFT code (630 atoms): 267 s on one H100.", "RPBE single point of the defect in the dipole's cell, with a search for lower electronic states, in our DFT code (631 atoms): 141 s on one H100.", "RPBE single point of the host alone in the dipole's cell, with a search for lower electronic states, in our DFT code (630 atoms): 136 s on one H100.", "PBEsol relaxation of the host alone in the perfect supercell, with a search for lower electronic states, in our DFT code (243 atoms): 576 s on 16 vCPUs (AMD EPYC).", "PBEsol relaxation of the defect in the perfect supercell, with a search for lower electronic states, in our DFT code (244 atoms): 27 s on one H100.", "PBEsol single point of the host alone in the perfect supercell, on a finer mesh, in our DFT code (243 atoms): 25 s on one H200.", "PBEsol single point of the defect in the perfect supercell, on a finer mesh, in our DFT code (244 atoms): 29 s on one H100.", "r²SCAN single point of the defect in the perfect supercell, with a search for lower electronic states, in our DFT code (244 atoms): 40 s on one H100.", "r²SCAN single point of the host alone in the perfect supercell, with a search for lower electronic states, in our DFT code (243 atoms): 1,167 s on 16 vCPUs (AMD EPYC).", "RPBE single point of the defect in the perfect supercell, with a search for lower electronic states, in our DFT code (244 atoms): 23 s on one H100.", "RPBE single point of the host alone in the perfect supercell, with a search for lower electronic states, in our DFT code (243 atoms): 668 s on 16 vCPUs (AMD EPYC)."]}